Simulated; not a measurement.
{"formula": "SnIrS", "space_group": "P2_1/c", "property": "lattice thermal conductivity", "of": {"temperature_K": 300}, "method": {"name": "the phonons' Boltzmann equation with three-phonon, four-phonon and isotope scattering, and wave-like tunnelling between branches, on forces from r²SCAN", "program": "The DFT code, phono3py 4.13 and FourPhonon 1.3, with our own scripts for the force constants", "known_error": "In our test of r²SCAN near 300 K on 44 crystals that are bonded in three dimensions, it lay typically 13% above single crystals' measured values and 50% above polycrystals', and one in ten was off by a factor of 2."}, "notes": ["The conductivity is a mean over directions, for the perfect lattice as it is at 0 K, whether or not that survives to this temperature.", "The force constants were fitted to the forces in 118 randomly displaced supercells, with Born charges found by perturbation theory with r²SCAN.", "The strongest bonds set the cubic forces' share, which says little of a loosely held atom.", "The carriers' medians are weighted by the heat that each mode carries, and that of the free path needn't be the product of the other two. These medians follow whichever modes still carry the heat, so more scattering can raise them.", "Branches are counted from the lowest at each wavevector.", "The phonons' mesh has 729 wavevectors, and a listed mode's share of the heat is that of all its equivalent wavevectors together. The modes nearest Γ also stand for the longer waves that the mesh misses, so their shares, and those of the lowest frequencies, depend on the mesh.", "Tunnelling between branches is in the conductivity, and is left out of the shares of the heat and of the medians.", "The grains' walls are taken to scatter every phonon. The values by axis within one grain include tunnelling.", "The crystal is taken as perfectly ordered, and any mixing of its elements on one kind of site, as in a solid solution, would usually lower the conductivity, and greatly if their masses differ widely.", "Wavevectors q are in the reciprocal axes of the conventional cell.", "The values leave out spin–orbit coupling."], "caution": "The crystal's structure or ground state is in some doubt; see the notes after the results.", "values": {"conductivity_W_per_m_K": 10, "conductivity_by_axis_W_per_m_K": {"a": 9.4, "b": 11, "c": 10}, "principal_conductivities_W_per_m_K": [9.0, 10, 11], "isotopically_pure_conductivity_W_per_m_K": 10, "conductivity_in_100_nm_grains_W_per_m_K": 5.1, "conductivity_by_axis_within_one_100_nm_grain_W_per_m_K": {"a": 4.5, "b": 5.8, "c": 5.2}, "frequency_below_which_heat_is_carried_in_100_nm_grains_cm-1": {"50%": 67, "90%": 111}, "percent_of_heat_by_the_lowest_three_branches_in_100_nm_grains": 66, "lattice_thermal_diffusivity_mm2_per_s": 5.0, "isochoric_heat_capacity_MJ_per_m3_K": 2.01, "heat_carriers": {"median_free_path_nm": 89, "median_speed_km_per_s": 2.3, "median_lifetime_ps": 35, "percent_of_heat_capacity_that_carries_half_the_heat": 1.0}, "frequency_below_which_heat_is_carried_cm-1": {"50%": 50, "90%": 101}, "percent_of_heat_by_frequency_cm-1": {"0 to 20": 8, "20 to 40": 29, "40 to 60": 26, "60 to 80": 17, "80 to 100": 10, "100 to 120": 7, "over 120": 4}, "percent_of_heat_by_branch": {"1": 30, "2": 24, "3": 26, "4": 4, "5": 3, "6": 3, "7 to 36": 11}, "modes_that_carry_the_most_heat": [{"branch": 3, "at": "q = (0, 0, 1/9)", "equivalent_wavevectors": 2, "frequency_cm-1": 30, "speed_km_per_s": 4.7, "lifetime_ps": 120, "percent_of_heat": 2.4}, {"branch": 3, "at": "q = (1/9, 0, 0)", "equivalent_wavevectors": 2, "frequency_cm-1": 28, "speed_km_per_s": 4.2, "lifetime_ps": 140, "percent_of_heat": 2.4}, {"branch": 3, "at": "q = (0, 1/9, 0)", "equivalent_wavevectors": 2, "frequency_cm-1": 31, "speed_km_per_s": 5.0, "lifetime_ps": 95, "percent_of_heat": 2.1}, {"branch": 3, "at": "q = (1/9, 1/9, 0)", "equivalent_wavevectors": 4, "frequency_cm-1": 40, "speed_km_per_s": 4.4, "lifetime_ps": 64, "percent_of_heat": 1.9}, {"branch": 2, "at": "q = (1/9, 1/9, −1/9)", "equivalent_wavevectors": 4, "frequency_cm-1": 25, "speed_km_per_s": 2.7, "lifetime_ps": 170, "percent_of_heat": 1.9}, {"branch": 3, "at": "q = (0, 1/9, 1/9)", "equivalent_wavevectors": 4, "frequency_cm-1": 41, "speed_km_per_s": 4.6, "lifetime_ps": 52, "percent_of_heat": 1.7}, {"branch": 3, "at": "q = (1/9, 0, −1/9)", "equivalent_wavevectors": 2, "frequency_cm-1": 32, "speed_km_per_s": 4.4, "lifetime_ps": 90, "percent_of_heat": 1.6}, {"branch": 1, "at": "q = (1/9, 0, 0)", "equivalent_wavevectors": 2, "frequency_cm-1": 15, "speed_km_per_s": 2.3, "lifetime_ps": 320, "percent_of_heat": 1.6}], "heat_capacity_weighted_anharmonic_linewidth_percent_of_frequency": 0.57, "cubic_forces_at_classical_thermal_displacements_percent_of_harmonic": 15, "four_phonon_percent_of_heat_carrying_phonons_scattering": 3, "tunnelling_percent_of_conductivity": 1}, "structure": {"cell": {"a": 6.211, "b": 6.248, "c": 6.449, "beta": 114.25}, "sites": [["Sn", "4e", 0.1676, 0.1368, 0.3192], ["Ir", "4e", 0.2527, 0.5135, 0.2148], ["S", "4e", 0.3457, 0.6226, 0.6179]], "relaxed_in": "r²SCAN", "starting_structure": "a guess, made by putting other elements into a known structure and scaling its cell"}, "ground_state": {"method": "r²SCAN", "program": "dft", "energy_above_hull_meV_per_atom": 110, "magnetic_order": "none"}, "notes_on_the_results": {"notes": ["The direction of the lowest principal value lies 10° from the normal to b and c.", "The conductivity would be 3% higher without four-phonon scattering, and 1% lower in the relaxation-time approximation.", "Our own correction for the longest sound waves, which phono3py's mesh samples poorly, gives 13% of the conductivity.", "By the fitted force constants, the lowest optical mode at Γ is 81 cm⁻¹, with 55% of its kinetic energy on Sn and 40% on Ir; and the lowest mode of the waves that double the cell, at q = (0, 0, 1/2), is 56 cm⁻¹, moving the atoms mostly along a, with 59% of its kinetic energy on Ir and 35% on Sn. A mode can be low because its atoms are heavy, so these shares needn't show which atom is held most loosely.", "A separate calculation of its harmonic spectrum, by frozen waves, found no imaginary mode at its own wavevectors.", "The remaining notes are on the crystal's structure and ground state.", "The crystal lies 110 meV per atom above another structure of this formula, one from our own calculations in space group P2_1/c too but with its atoms arranged differently.", "In r²SCAN, a gap as narrow as this crystal's is often half the real one, or less."]}, "run_times": {"this_property": ["Drawing of randomly displaced supercells: 1 s on 4 vCPUs (AMD EPYC).", "r²SCAN single point, 122 runs: from 10 s (36 atoms, 24 k-points) to 65 s (60 atoms, 36 k-points) on 16 vCPUs, summing to 52 min.", "r²SCAN DFPT permittivity and Born charges with their ground state (12 atoms, 5×5×5 k-mesh, 7×7×7 k-mesh for the density and further k-points of its own for the field's response): 2.4 min on 16 vCPUs (AMD EPYC).", "phono3py and FourPhonon, phonon Boltzmann transport with three-phonon scattering and randomly sampled four-phonon processes, after a fit of force constants to given forces (12 atoms, 729 three-phonon q-points): 7.5 min on 16 vCPUs (Intel Xeon).", "Together these used 17 vCPU-hours."]}}